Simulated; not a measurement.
{"material": "I4/mmm Ba₂ZrS₄(001) on R-3 MgTiO₃(10-14)", "family": "junctions of semiconductors and insulators", "design": {"substrate": "MgTiO3", "film": "Ba2ZrS4", "fit": 1}, "method": "One abrupt interface between two stoichiometric slabs in vacuum, at 0 K, with the film strained to the substrate. Indices are on the axes of each space group's standard setting. Each crystal was relaxed beforehand in r²SCAN+rVV10 in VASP. The learned potential PET-MAD ranked its faces and endings, and with D3 chose the arrangement, and but for magnetic metals and some other magnets set the film's thinning and inner displacements and each slab's far face, which DFT holds as they are. r²SCAN+rVV10 in our DFT code (PAW, 480 eV, dipole correction) relaxed up to 6 Å on each side of the interface, and the same atoms of each slab alone, for up to three pairs of endings. The values are those of the pair with the highest work of separation less the cost of its two cuts, which is the potential's less what the bare slabs gain in DFT. Band edges are those of the unstrained bulk crystals in HSE06, plus any spin–orbit shift from r²SCAN in VASP, lined up by the atoms' potentials in each slab's middle, and followed to the interface along any field there.", "check_against_measurements": {"summary": "The valence offsets were compared with published measurements on 103 pairs, whatever face was measured, and the conduction offsets on 40, many of them derived from measured gaps. They were 0.91 and 0.93 eV off (root mean square). Half of the valence offsets were within 0.38 eV, but 19 missed by over 1 eV, and the worst by 3.9 eV. Sorted afterwards, those with a face that is said to be made neutral by a partly filled plane, or with a warning of a field, did no better than predicting no change, and those with a gap of over 6 eV were about 1.2 eV off. The work and the dipole are unchecked. About a fifth of the library was added after this comparison: most of its magnets, ordered alloys and semimetals, every crystal of over 24 atoms, and those with Pr, Nd or a noble gas.", "properties": {"valence offset": {"bar": "missed, with a mean error in a change of 0.92 eV, against a bar of 0.35 and 1.76 for predicting no change", "least_change_taken_as_resolved": "0.95 eV"}, "conduction offset": {"bar": "missed, with a mean error in a change of 0.70 eV, against a bar of 0.35 and 1.42 for predicting no change", "least_change_taken_as_resolved": "0.95 eV"}}}, "known_limit": "Our DFT code often warns that a k-mesh, which is shifted off Γ, lacks the crystal's symmetry. For 107 bulk crystals with that warning, the HSE06 gaps were within 0.1 eV of VASP's. Its effect on the slabs is untested.", "warnings": ["Nothing tests how far the two crystals would react in time, or whether this interface could be grown. Other faces, endings or oxygen contents can give very different values."], "caution": "Some of these results are doubtful; see the notes after them.", "substrate": {"formula": "MgTiO3", "space_group": "R-3", "lattice_lengths_A": [5.045, 5.045, 13.805], "face": "(10-14)", "cells_in_the_ending": 1, "outer_planes_before_relaxing": "O, O₂ at 0.7 Å, MgTi at 1.1 Å, MgTi at 1.5 Å (the cut goes through a plane of O₂, and leaves it partly filled, with O)", "on_the_relaxed_bare_face": "each element's outermost atom lies at a depth of 0.0 Å for O, 1.0 Å for Ti and 1.1 Å for Mg", "hse06_gap_eV": 5.27, "r2scan_rvv10_gap_without_spin_orbit_coupling_eV": 4.02, "spin_orbit_coupling_included": false, "bare_ionisation_energy_eV": 8.41, "bare_electron_affinity_eV": 3.14}, "film": {"formula": "Ba2ZrS4", "space_group": "I4/mmm", "lattice_lengths_A": [4.958, 4.958, 15.764], "face": "(001)", "cells_in_the_ending": 1, "outer_planes_before_relaxing": "S, Ba at 0.3 Å, ZrS₂ at 2.6 Å", "on_the_relaxed_bare_face": "each element's outermost atom lies at a depth of 0.0 Å for S, 0.4 Å for Ba and 2.5 Å for Zr", "note": "The lattice lengths are the unstrained crystal's, and the bare levels the strained film's.", "hse06_gap_eV": 1.36, "r2scan_rvv10_gap_without_spin_orbit_coupling_eV": 0.9, "spin_orbit_coupling_included": true, "bare_ionisation_energy_eV": 5.02, "bare_electron_affinity_eV": 3.66}, "fit": "3 cells of Ba₂ZrS₄(001) on 2 of MgTiO₃(10-14), with [010] along [1-210], in 74.9 Å² and 203 atoms; the film is strained by +1.7% and −0.2% in the plane and −0.2% along its normal", "values": {"valence_offset_eV": 2.53, "conduction_offset_eV": -1.38, "work_of_separation_J_per_m2": 0.76, "shortest_distance_across_A": 2.48, "interface_dipole_eV": -0.86, "alignment": "straddling (type I), with the lower conduction edge in Ba₂ZrS₄ and the higher valence edge in Ba₂ZrS₄"}, "standard_errors": {}, "definitions": {"valence_offset_eV": "The film's valence edge less the substrate's.", "conduction_offset_eV": "The film's conduction edge less the substrate's.", "work_of_separation_J_per_m2": "The energy to part the interface into two relaxed slabs, with the film still strained.", "shortest_distance_across_A": "The shortest distance between an atom of the substrate and one of the film.", "interface_dipole_eV": "How far joining raises the film's levels against the substrate's, from where a common vacuum level puts them."}, "search": ["the learned potential PET-MAD, with D3's dispersion, relaxed 32 placings, and has a work of separation of 0.82 J/m² for this one", "MgTiO₃ ends, before relaxing and in one cell of its face, in O, O₂ at 0.7 Å, MgTi at 1.1 Å, MgTi at 1.5 Å (the cut goes through a plane of O₂, and leaves it partly filled, with O)", "Ba₂ZrS₄ ends, before relaxing and in one cell of its face, in S, Ba at 0.3 Å, ZrS₂ at 2.6 Å"], "other_endings": [], "bonding": "shortest distance across 2.48 Å (Ba–O, the film's atom first); contacts within 1.17 times their covalent radii and 0.7 Å of both atoms' shortest: Ba–O 4.0 per nm² at 2.48–2.81 Å, S–Mg 2.7 per nm² at 2.73–2.85 Å, S–Ti 1.3 per nm² at 2.74 Å", "structure": {"cell_A": [[5.045, 0.0, 0.0], [0.0, 14.847, 0.0], [0.0, 0.0, 56.0]], "symbols": "O O O Mg Ti Ti Mg O O O O O O Mg Ti Ti Mg O O O O O O Mg Ti Ti Mg O O O O O O Mg Ti Ti Mg O O O O O O Mg Ti Ti Mg O O O O O O Mg Ti Ti Mg O O O O O O Mg Ti Ti Mg O O O O O O Mg Ti Ti Mg O O O O O O Mg Ti Ti Mg O O O O O O Mg Ti Ti Mg O O O O O O Mg Ti Ti Mg O O O O O O Mg Ti Ti Mg O O O O O O Mg Ti Ti Mg O O O O O O Mg Ti Ti Mg O O O S Ba Zr S S Ba S S Ba Zr S S Ba S S Ba Zr S S Ba S S Ba Zr S S Ba S S Ba Zr S S Ba S S Ba Zr S S Ba S S Ba Zr S S Ba S S Ba Zr S S Ba S S Ba Zr S S Ba S", "substrate_atoms": 140, "positions_from_the_learned_potential_A": [[1.51, 0.13, 7.44], [0.62, 4.9, 8.11], [4.23, 1.17, 8.09], [0.09, 2.91, 8.56], [0.16, 6.67, 8.41], [2.6, 0.72, 8.74], [2.42, 4.56, 9.0], [3.39, 6.3, 9.05], [1.93, 2.53, 9.11], [1.0, 7.2, 9.94], [4.06, 3.64, 10.08], [3.24, 0.96, 10.81], [1.68, 4.57, 10.88], [2.54, 6.42, 11.13], [2.54, 2.63, 11.12], [0.0, 4.19, 11.58], [0.01, 0.45, 11.57], [0.85, 2.29, 11.84], [4.35, 5.88, 11.9], [3.52, 3.23, 12.61], [1.54, 7.03, 12.79], [0.7, 4.38, 13.53], [4.2, 0.55, 13.54], [0.0, 2.38, 13.84], [5.04, 6.08, 13.85], [2.52, 0.18, 14.27], [2.52, 3.89, 14.28], [3.36, 5.71, 14.58], [1.83, 1.89, 14.6], [0.98, 6.66, 15.33], [4.06, 3.03, 15.5], [3.22, 0.38, 16.24], [1.68, 3.98, 16.25], [2.52, 5.8, 16.55], [2.52, 2.09, 16.56], [0.0, 3.61, 16.98], [5.04, 7.31, 16.99], [0.84, 1.72, 17.29], [4.35, 5.31, 17.3], [3.51, 2.67, 18.04], [1.54, 6.46, 18.21], [0.7, 3.81, 18.94], [4.2, 7.4, 18.96], [0.0, 1.81, 19.26], [5.04, 5.51, 19.27], [2.52, 7.04, 19.69], [2.52, 3.32, 19.7], [3.36, 5.15, 20.0], [1.83, 1.32, 20.01], [0.99, 6.09, 20.72], [4.04, 2.45, 20.94], [3.21, 7.24, 21.64], [1.67, 3.39, 21.68], [2.52, 5.22, 21.91], [2.52, 1.5, 21.99], [5.04, 3.03, 22.39], [5.03, 6.74, 22.35], [0.81, 1.12, 22.65], [4.35, 4.73, 22.67], [3.46, 2.06, 23.52], [1.49, 5.9, 23.48], [0.61, 3.16, 24.41], [4.18, 6.84, 24.4], [0.04, 1.13, 24.5], [4.98, 4.94, 24.65], [2.4, 6.43, 24.93], [2.44, 2.8, 25.19], [3.32, 4.62, 25.22], [1.71, 0.8, 25.55], [1.04, 5.49, 25.99], [1.51, 7.56, 7.44], [0.62, 12.32, 8.11], [4.23, 8.6, 8.09], [0.09, 10.33, 8.56], [0.16, 14.09, 8.41], [2.6, 8.15, 8.74], [2.42, 11.98, 9.0], [3.39, 13.73, 9.05], [1.93, 9.95, 9.11], [1.0, 14.62, 9.94], [4.06, 11.06, 10.08], [3.24, 8.38, 10.81], [1.68, 11.99, 10.88], [2.54, 13.85, 11.13], [2.54, 10.05, 11.12], [0.0, 11.61, 11.58], [0.01, 7.88, 11.57], [0.85, 9.71, 11.84], [4.35, 13.31, 11.9], [3.52, 10.65, 12.61], [1.54, 14.45, 12.79], [0.7, 11.8, 13.53], [4.2, 7.97, 13.54], [0.0, 9.8, 13.84], [5.04, 13.5, 13.85], [2.52, 7.6, 14.27], [2.52, 11.31, 14.28], [3.36, 13.14, 14.58], [1.83, 9.31, 14.6], [0.98, 14.08, 15.33], [4.06, 10.45, 15.5], [3.22, 7.81, 16.24], [1.68, 11.4, 16.25], [2.52, 13.23, 16.55], [2.52, 9.51, 16.56], [0.0, 11.03, 16.98], [5.04, 14.74, 16.99], [0.84, 9.14, 17.29], [4.35, 12.74, 17.3], [3.51, 10.09, 18.04], [1.54, 13.88, 18.21], [0.7, 11.23, 18.94], [4.2, 14.83, 18.96], [0.0, 9.23, 19.26], [5.04, 12.94, 19.27], [2.52, 14.46, 19.69], [2.52, 10.74, 19.7], [3.36, 12.57, 20.0], [1.83, 8.74, 20.01], [0.99, 13.51, 20.75], [4.06, 9.89, 20.95], [3.22, 14.66, 21.66], [1.68, 10.84, 21.71], [2.5, 12.68, 22.03], [2.53, 8.94, 21.98], [0.0, 10.47, 22.43], [5.04, 14.11, 22.4], [0.83, 8.57, 22.66], [4.35, 12.16, 22.73], [3.49, 9.48, 23.5], [1.51, 13.38, 23.69], [0.64, 10.59, 24.47], [4.1, 14.24, 24.51], [0.03, 8.61, 24.56], [4.93, 12.38, 24.73], [2.37, 13.9, 25.29], [2.48, 10.08, 25.17], [3.34, 11.9, 25.42], [1.74, 8.07, 25.4], [0.94, 12.9, 26.13], [3.27, 8.89, 48.56], [0.76, 11.37, 48.12], [3.28, 8.89, 46.03], [0.75, 8.89, 46.0], [3.28, 11.37, 45.99], [0.75, 11.37, 43.77], [3.27, 13.84, 43.43], [0.75, 11.37, 40.71], [3.27, 13.84, 40.36], [0.75, 11.37, 38.14], [3.27, 11.37, 38.14], [0.75, 8.89, 38.14], [3.27, 8.89, 35.91], [0.75, 11.37, 35.56], [3.27, 8.89, 32.85], [0.75, 11.37, 32.5], [3.26, 13.88, 30.31], [0.74, 13.83, 30.36], [3.24, 11.39, 30.33], [0.65, 11.5, 28.22], [3.33, 14.01, 27.81], [3.27, 3.94, 48.56], [0.76, 6.42, 48.12], [3.28, 3.94, 46.03], [0.75, 3.94, 46.0], [3.28, 6.42, 45.99], [0.75, 6.42, 43.77], [3.27, 8.89, 43.43], [0.75, 6.42, 40.71], [3.27, 8.89, 40.36], [0.75, 6.42, 38.14], [3.27, 6.42, 38.14], [0.75, 3.95, 38.14], [3.27, 3.95, 35.91], [0.75, 6.42, 35.56], [3.27, 3.95, 32.85], [0.75, 6.42, 32.5], [3.28, 8.94, 30.29], [0.76, 8.95, 30.35], [3.23, 6.44, 30.04], [0.67, 6.77, 28.09], [3.47, 9.18, 27.62], [3.27, 13.84, 48.56], [0.76, 1.47, 48.12], [3.28, 13.84, 46.03], [0.75, 13.84, 46.0], [3.28, 1.47, 45.99], [0.75, 1.47, 43.77], [3.27, 3.95, 43.43], [0.75, 1.47, 40.71], [3.27, 3.95, 40.36], [0.75, 1.47, 38.14], [3.27, 1.47, 38.14], [0.75, 13.84, 38.14], [3.27, 13.84, 35.91], [0.75, 1.47, 35.56], [3.27, 13.84, 32.85], [0.75, 1.47, 32.5], [3.26, 3.89, 30.15], [0.74, 4.04, 30.17], [3.26, 1.46, 30.56], [0.82, 1.29, 28.18], [3.27, 3.23, 27.74]], "relaxed_positions_A": [[1.51, 0.13, 7.44], [0.62, 4.9, 8.11], [4.23, 1.17, 8.09], [0.09, 2.91, 8.56], [0.16, 6.67, 8.41], [2.6, 0.72, 8.74], [2.42, 4.56, 9.0], [3.39, 6.3, 9.05], [1.93, 2.53, 9.11], [1.0, 7.2, 9.94], [4.06, 3.64, 10.08], [3.24, 0.96, 10.81], [1.68, 4.57, 10.88], [2.54, 6.42, 11.13], [2.54, 2.63, 11.12], [0.0, 4.19, 11.58], [0.01, 0.45, 11.57], [0.85, 2.29, 11.84], [4.35, 5.88, 11.9], [3.52, 3.23, 12.61], [1.54, 7.03, 12.79], [0.7, 4.38, 13.53], [4.2, 0.55, 13.54], [0.0, 2.38, 13.84], [5.04, 6.08, 13.85], [2.52, 0.18, 14.27], [2.52, 3.89, 14.28], [3.36, 5.71, 14.58], [1.83, 1.89, 14.6], [0.98, 6.66, 15.33], [4.06, 3.03, 15.5], [3.22, 0.38, 16.24], [1.68, 3.98, 16.25], [2.52, 5.8, 16.55], [2.52, 2.09, 16.56], [0.0, 3.61, 16.98], [5.04, 7.31, 16.99], [0.84, 1.72, 17.29], [4.35, 5.31, 17.3], [3.51, 2.67, 18.04], [1.54, 6.46, 18.21], [0.7, 3.81, 18.94], [4.2, 7.4, 18.96], [0.0, 1.81, 19.26], [5.04, 5.51, 19.27], [2.52, 7.04, 19.69], [2.52, 3.32, 19.7], [3.36, 5.15, 20.0], [1.83, 1.32, 20.01], [0.99, 6.09, 20.72], [4.05, 2.45, 20.95], [3.21, 7.25, 21.64], [1.67, 3.39, 21.68], [2.52, 5.22, 21.92], [2.53, 1.5, 22.0], [5.04, 3.04, 22.41], [5.02, 6.75, 22.36], [0.82, 1.12, 22.66], [4.35, 4.73, 22.67], [3.46, 2.07, 23.52], [1.49, 5.91, 23.48], [0.61, 3.18, 24.41], [4.17, 6.85, 24.37], [0.04, 1.14, 24.52], [4.96, 4.96, 24.65], [2.39, 6.44, 24.94], [2.44, 2.82, 25.19], [3.3, 4.64, 25.23], [1.71, 0.8, 25.56], [1.02, 5.51, 26.0], [1.51, 7.56, 7.44], [0.62, 12.32, 8.11], [4.23, 8.6, 8.09], [0.09, 10.33, 8.56], [0.16, 14.09, 8.41], [2.6, 8.15, 8.74], [2.42, 11.98, 9.0], [3.39, 13.73, 9.05], [1.93, 9.95, 9.11], [1.0, 14.62, 9.94], [4.06, 11.06, 10.08], [3.24, 8.38, 10.81], [1.68, 11.99, 10.88], [2.54, 13.85, 11.13], [2.54, 10.05, 11.12], [0.0, 11.61, 11.58], [0.01, 7.88, 11.57], [0.85, 9.71, 11.84], [4.35, 13.31, 11.9], [3.52, 10.65, 12.61], [1.54, 14.45, 12.79], [0.7, 11.8, 13.53], [4.2, 7.97, 13.54], [0.0, 9.8, 13.84], [5.04, 13.5, 13.85], [2.52, 7.6, 14.27], [2.52, 11.31, 14.28], [3.36, 13.14, 14.58], [1.83, 9.31, 14.6], [0.98, 14.08, 15.33], [4.06, 10.45, 15.5], [3.22, 7.81, 16.24], [1.68, 11.4, 16.25], [2.52, 13.23, 16.55], [2.52, 9.51, 16.56], [0.0, 11.03, 16.98], [5.04, 14.74, 16.99], [0.84, 9.14, 17.29], [4.35, 12.74, 17.3], [3.51, 10.09, 18.04], [1.54, 13.88, 18.21], [0.7, 11.23, 18.94], [4.2, 14.83, 18.96], [0.0, 9.23, 19.26], [5.04, 12.94, 19.27], [2.52, 14.46, 19.69], [2.52, 10.74, 19.7], [3.36, 12.57, 20.0], [1.83, 8.74, 20.01], [0.99, 13.51, 20.74], [4.06, 9.9, 20.96], [3.22, 14.66, 21.66], [1.67, 10.84, 21.71], [2.51, 12.68, 22.04], [2.53, 8.95, 21.98], [0.01, 10.47, 22.44], [5.04, 14.12, 22.4], [0.83, 8.58, 22.67], [4.35, 12.17, 22.74], [3.49, 9.48, 23.5], [1.52, 13.38, 23.69], [0.63, 10.6, 24.46], [4.11, 14.24, 24.5], [0.02, 8.61, 24.59], [4.92, 12.39, 24.74], [2.37, 13.9, 25.29], [2.47, 10.08, 25.16], [3.33, 11.9, 25.43], [1.74, 8.09, 25.4], [0.94, 12.91, 26.14], [3.31, 8.86, 48.61], [0.81, 11.34, 48.17], [3.33, 8.87, 46.08], [0.8, 8.87, 46.05], [3.33, 11.34, 46.04], [0.8, 11.34, 43.82], [3.32, 13.82, 43.48], [0.8, 11.34, 40.76], [3.32, 13.82, 40.41], [0.8, 11.34, 38.18], [3.32, 11.34, 38.19], [0.8, 8.87, 38.18], [3.32, 8.87, 35.96], [0.8, 11.34, 35.61], [3.32, 8.87, 32.89], [0.8, 11.34, 32.55], [3.31, 13.86, 30.36], [0.79, 13.8, 30.41], [3.27, 11.37, 30.34], [0.69, 11.5, 28.21], [3.36, 14.01, 27.84], [3.31, 3.91, 48.61], [0.81, 6.39, 48.17], [3.33, 3.92, 46.08], [0.8, 3.92, 46.05], [3.33, 6.39, 46.04], [0.8, 6.39, 43.82], [3.32, 8.87, 43.48], [0.8, 6.39, 40.76], [3.32, 8.87, 40.41], [0.8, 6.39, 38.18], [3.32, 6.39, 38.19], [0.8, 3.92, 38.18], [3.32, 3.92, 35.96], [0.8, 6.39, 35.61], [3.32, 3.92, 32.89], [0.8, 6.39, 32.55], [3.33, 8.92, 30.35], [0.82, 8.94, 30.38], [3.29, 6.43, 30.11], [0.75, 6.74, 28.13], [3.55, 9.11, 27.62], [3.31, 13.81, 48.61], [0.81, 1.44, 48.17], [3.33, 13.82, 46.08], [0.8, 13.82, 46.05], [3.33, 1.44, 46.04], [0.8, 1.44, 43.82], [3.32, 3.92, 43.48], [0.8, 1.45, 40.76], [3.32, 3.92, 40.41], [0.8, 1.45, 38.18], [3.32, 1.44, 38.19], [0.8, 13.82, 38.18], [3.32, 13.82, 35.96], [0.8, 1.45, 35.61], [3.32, 13.82, 32.89], [0.8, 1.45, 32.55], [3.31, 3.87, 30.18], [0.78, 4.01, 30.21], [3.29, 1.44, 30.59], [0.86, 1.25, 28.2], [3.31, 3.23, 27.75]], "largest_force_eV_per_A": 0.023}, "notes_on_the_results": {"warnings": ["MgTiO₃'s bare levels, and so the dipole, are those of its partly filled plane, and may be far from a real surface's. So may the line-up, where the crystals hardly bond."]}, "run_times": ["structure search with the learned potential PET-MAD and D3 (203 atoms): 388 s on 16 vCPUs (AMD EPYC).", "r²SCAN+rVV10 potentials and edges of a bulk crystal in our DFT code, 2 runs (7 to 10 atoms): 5 to 7 s each on 16 vCPUs (AMD EPYC).", "HSE06 band edges of a bulk crystal in our DFT code, 2 runs (7 to 10 atoms): 7 to 10 s each on 16 vCPUs (AMD EPYC).", "r²SCAN+rVV10 relaxation of a slab in our DFT code, 3 runs (63 to 203 atoms): 36 to 1,026 s each on 16 vCPUs (Intel Xeon).", "r²SCAN+rVV10 single point of a slab in our DFT code, 3 runs (63 to 203 atoms): 33 to 223 s each on 16 vCPUs (Intel Xeon)."]}